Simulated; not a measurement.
{"material": "R-3m Bi(0001) on P6₃mc BeO(10-10)", "family": "metals on semiconductors and insulators", "design": {"substrate": "BeO", "film": "Bi", "fit": 1}, "method": "One abrupt interface between two stoichiometric slabs in vacuum, at 0 K, with the film strained to the substrate. Indices are on the axes of each space group's standard setting. Each crystal was relaxed beforehand in r²SCAN+rVV10 in VASP. The learned potential PET-MAD ranked its faces and endings, and with D3 chose the arrangement, and but for magnetic metals and some other magnets set the film's thinning and inner displacements and each slab's far face, which DFT holds as they are. r²SCAN+rVV10 in our DFT code (PAW, 480 eV, dipole correction) relaxed up to 6 Å on each side of the interface, and the same atoms of each slab alone, for up to three pairs of endings. The values are those of the pair with the highest work of separation less the cost of its two cuts, which is the potential's less what the bare slabs gain in DFT. Band edges are those of the unstrained bulk crystals in HSE06, plus any spin–orbit shift from r²SCAN in VASP, lined up by the atoms' potentials in each slab's middle, and followed to the interface along any field there.", "check_against_measurements": {"summary": "The barriers were compared with published measurements on 249 pairs, whatever face was measured and with a pair's two barriers related by its measured gap, and were 0.45 eV off for electrons and 0.53 for holes (root mean square), with the largest misses on wide gaps. Their differences between two substrates under one metal beat predicting none, though for electrons only narrowly without the gaps of over 5 eV, but those between two metals on one substrate didn't: they were 0.44 eV off against 0.38, though 70% of those measured at 0.2 eV or more had the right sign. The works were compared with those of 62 pairs, mostly from liquid drops on ceramics or glass and then raised by 28% (the median by which the solid metals' calculated surface energies exceed their liquids' measured surface tensions), and were 0.76 J/m² too high on average, most of all on nitrides, SiC and diamond, and their differences were worse than predicting none (1.04 against 0.54 J/m²). The dipole is unchecked. Where two metals' barriers were calculated to differ by 0.65 eV or more, the measured difference was typically a third of that, so a ranking of metals is the calculation's, and may not hold in real contacts. The 25 electron barriers that were calculated at 0.6 eV or less, with 1.5 eV or more for holes, were 0.5 eV too low on average. About a fifth of the library was added after this comparison: most of its magnets, ordered alloys and semimetals, every crystal of over 24 atoms, and those with Pr, Nd or a noble gas. Eleven electron barriers with those metals, seven of them Cr's, were then 0.77 eV off, or 0.43 without Cr on BN, which was 2.2 eV too low. Three more were stopped unfinished.", "properties": {"electron barrier": {"bar": "missed, with an error in a change of substrate of 0.63 eV, against a bar of 0.40 and 1.31 for predicting no change", "least_change_taken_as_resolved": "0.65 eV"}, "hole barrier": {"bar": "missed, with an error in a change of substrate of 0.80 eV, against a bar of 0.40 and 1.71 for predicting no change", "least_change_taken_as_resolved": "0.8 eV"}}, "failed": {"a barrier's change between two metals on one substrate": "an error of 0.44 eV, against a bar of 0.40 and 0.38 for predicting no change", "work of separation": "an error in a change of 1.04 J/m², against a bar of 0.45 and 0.54 for predicting no change"}}, "known_limit": "Against measurements of liquid metals on crystals with a gap, this method's works of separation did worse than predicting no change. They are those of ideal, clean faces, and can be many times the measured ones, above all on diamond, SiC and nitrides.", "warnings": ["Nothing tests how far the two crystals would react in time, or whether this interface could be grown. Other faces, endings or oxygen contents can give very different values."], "caution": "Some of these results are doubtful; see the notes after them.", "substrate": {"formula": "BeO", "space_group": "P6_3mc", "lattice_lengths_A": [2.689, 2.689, 4.366], "face": "(10-10)", "cells_in_the_ending": 1, "outer_planes_before_relaxing": "BeO, BeO at 0.8 Å, BeO at 2.3 Å", "on_the_relaxed_bare_face": "each element's outermost atom lies at a depth of 0.0 Å for O and 0.2 Å for Be", "hse06_gap_eV": 9.59, "r2scan_rvv10_gap_without_spin_orbit_coupling_eV": 8.51, "spin_orbit_coupling_included": false, "bare_ionisation_energy_eV": 8.48, "bare_electron_affinity_eV": -1.11}, "film": {"formula": "Bi", "space_group": "R-3m", "lattice_lengths_A": [4.524, 4.524, 12.052], "face": "(0001)", "cells_in_the_ending": 1, "outer_planes_before_relaxing": "Bi, Bi at 1.6 Å", "note": "The lattice lengths are the unstrained crystal's, and the bare levels the strained film's.", "bare_work_function_eV": 4.14}, "fit": "2 cells of Bi(0001) on 3 of BeO(10-10), with [1-210] along [0001], in 35.2 Å² and 96 atoms; the film is strained by +2.9% and −3.5% in the plane and +0.9% along its normal", "values": {"electron_barrier_eV": 5.06, "hole_barrier_eV": 4.53, "work_of_separation_J_per_m2": 0.32, "shortest_distance_across_A": 3.15, "interface_dipole_eV": 0.19}, "standard_errors": {}, "definitions": {"electron_barrier_eV": "The substrate's conduction edge less the Fermi level.", "hole_barrier_eV": "The Fermi level less the substrate's valence edge.", "work_of_separation_J_per_m2": "The energy to part the interface into two relaxed slabs, with the film still strained.", "shortest_distance_across_A": "The shortest distance between an atom of the substrate and one of the film.", "interface_dipole_eV": "How far joining raises the film's levels against the substrate's, from where a common vacuum level puts them."}, "search": ["the learned potential PET-MAD, with D3's dispersion, relaxed 32 placings, and has a work of separation of 0.44 J/m² for this one", "BeO ends, before relaxing and in one cell of its face, in BeO, BeO at 0.8 Å, BeO at 2.3 Å", "Bi ends, before relaxing and in one cell of its face, in Bi, Bi at 1.6 Å"], "other_endings": [], "bonding": "shortest distance across 3.15 Å (Bi–Be, the film's atom first); contacts within 1.17 times their covalent radii and 0.7 Å of both atoms' shortest: none", "structure": {"cell_A": [[0.0, 4.366, 0.0], [-8.066, 0.0, 0.0], [0.0, 0.0, 40.96]], "symbols": "Be O Be O Be O Be O Be O Be O Be O Be O Be O Be O Be O Be O Be O Be O Be O Be O Be O Be O Be O Be O Be O Be O Be O Be O Be O Be O Be O Be O Be O Be O Be O Be O Be O Be O Be O Be O Be O Be O Be O Be O Be O Be O Bi Bi Bi Bi Bi Bi Bi Bi Bi Bi Bi Bi", "substrate_atoms": 84, "positions_from_the_learned_potential_A": [[-2.69, 4.23, 7.03], [-2.69, 2.74, 6.81], [-4.03, 2.2, 7.44], [-4.04, 0.54, 7.51], [-4.03, 4.35, 9.13], [-4.03, 2.72, 9.1], [-2.69, 2.19, 9.85], [-2.69, 0.54, 9.86], [-2.69, 4.37, 11.42], [-2.69, 2.72, 11.42], [-4.03, 2.18, 12.19], [-4.03, 0.53, 12.19], [-4.03, 4.37, 13.74], [-4.03, 2.72, 13.74], [-2.69, 2.18, 14.52], [-2.69, 0.53, 14.52], [-2.69, 4.37, 16.07], [-2.69, 2.72, 16.07], [-4.03, 2.18, 16.85], [-4.03, 0.53, 16.85], [-4.04, 0.01, 18.4], [-4.03, 2.72, 18.41], [-5.38, 2.17, 19.12], [-5.37, 0.54, 19.17], [-2.69, 0.01, 20.79], [-2.69, 2.72, 20.75], [-4.03, 2.05, 21.21], [-4.03, 0.56, 21.47], [-0.0, 4.23, 7.03], [-0.0, 2.74, 6.81], [-1.35, 2.2, 7.44], [-1.35, 0.54, 7.51], [-1.34, 4.35, 9.13], [-1.35, 2.72, 9.1], [-0.0, 2.19, 9.85], [-0.0, 0.54, 9.86], [-0.0, 4.37, 11.42], [-0.0, 2.72, 11.42], [-1.34, 2.18, 12.19], [-1.34, 0.53, 12.19], [-1.34, 4.37, 13.74], [-1.34, 2.72, 13.74], [-0.0, 2.18, 14.52], [-0.0, 0.53, 14.52], [-0.0, 4.37, 16.07], [-0.0, 2.72, 16.07], [-1.34, 2.18, 16.85], [-1.34, 0.53, 16.85], [-1.34, 0.01, 18.4], [-1.34, 2.72, 18.41], [-2.69, 2.17, 19.11], [-2.69, 0.54, 19.17], [-8.06, 0.02, 20.81], [-8.06, 2.73, 20.76], [-1.34, 2.05, 21.2], [-1.35, 0.56, 21.47], [-5.38, 4.23, 7.03], [-5.38, 2.74, 6.81], [-6.72, 2.2, 7.44], [-6.72, 0.54, 7.51], [-6.72, 4.35, 9.13], [-6.72, 2.72, 9.1], [-5.38, 2.19, 9.85], [-5.38, 0.54, 9.86], [-5.38, 4.37, 11.42], [-5.38, 2.72, 11.42], [-6.72, 2.18, 12.19], [-6.72, 0.53, 12.19], [-6.72, 4.37, 13.74], [-6.72, 2.72, 13.74], [-5.38, 2.18, 14.52], [-5.38, 0.53, 14.52], [-5.38, 4.37, 16.07], [-5.38, 2.72, 16.07], [-6.72, 2.18, 16.85], [-6.72, 0.53, 16.85], [-6.72, 0.01, 18.4], [-6.72, 2.72, 18.41], [-8.06, 2.17, 19.12], [-0.0, 0.54, 19.17], [-5.38, 0.02, 20.81], [-5.38, 2.72, 20.76], [-6.72, 2.06, 21.27], [-6.72, 0.56, 21.47], [-5.82, 0.73, 34.15], [-4.42, 2.92, 32.54], [-6.98, 2.92, 29.98], [-5.6, 0.73, 28.37], [-0.09, 0.75, 25.84], [-6.77, 2.95, 24.29], [-1.79, 2.91, 34.15], [-0.39, 0.73, 32.54], [-2.95, 0.73, 29.98], [-1.56, 2.91, 28.39], [-4.13, 2.89, 25.86], [-2.74, 0.7, 24.26]], "relaxed_positions_A": [[-2.69, 4.23, 7.03], [-2.69, 2.74, 6.81], [-4.03, 2.2, 7.44], [-4.04, 0.54, 7.51], [-4.03, 4.35, 9.13], [-4.03, 2.72, 9.1], [-2.69, 2.19, 9.85], [-2.69, 0.54, 9.86], [-2.69, 4.37, 11.42], [-2.69, 2.72, 11.42], [-4.03, 2.18, 12.19], [-4.03, 0.53, 12.19], [-4.03, 4.37, 13.74], [-4.03, 2.72, 13.74], [-2.69, 2.18, 14.52], [-2.69, 0.53, 14.52], [-2.69, 4.37, 16.07], [-2.69, 2.72, 16.07], [-4.03, 2.18, 16.85], [-4.03, 0.53, 16.85], [-4.04, 0.01, 18.41], [-4.03, 2.72, 18.41], [-5.38, 2.17, 19.15], [-5.38, 0.54, 19.17], [-2.69, 0.02, 20.81], [-2.69, 2.72, 20.77], [-4.04, 2.05, 21.25], [-4.03, 0.56, 21.46], [-0.0, 4.23, 7.03], [-0.0, 2.74, 6.81], [-1.35, 2.2, 7.44], [-1.35, 0.54, 7.51], [-1.34, 4.35, 9.13], [-1.35, 2.72, 9.1], [-0.0, 2.19, 9.85], [0.0, 0.54, 9.86], [0.0, 4.37, 11.42], [0.0, 2.72, 11.42], [-1.34, 2.18, 12.19], [-1.34, 0.53, 12.19], [-1.34, 4.37, 13.74], [-1.34, 2.72, 13.74], [0.0, 2.18, 14.52], [0.0, 0.53, 14.52], [0.0, 4.37, 16.07], [0.0, 2.72, 16.07], [-1.34, 2.18, 16.85], [-1.34, 0.53, 16.85], [-1.34, 0.01, 18.41], [-1.34, 2.72, 18.41], [-2.69, 2.17, 19.13], [-2.69, 0.54, 19.17], [-8.06, 0.01, 20.82], [-8.07, 2.72, 20.76], [-1.34, 2.05, 21.25], [-1.34, 0.56, 21.46], [-5.38, 4.23, 7.03], [-5.38, 2.74, 6.81], [-6.72, 2.2, 7.44], [-6.72, 0.54, 7.51], [-6.72, 4.35, 9.13], [-6.72, 2.72, 9.1], [-5.38, 2.19, 9.85], [-5.38, 0.54, 9.86], [-5.38, 4.37, 11.42], [-5.38, 2.72, 11.42], [-6.72, 2.18, 12.19], [-6.72, 0.53, 12.19], [-6.72, 4.37, 13.74], [-6.72, 2.72, 13.74], [-5.38, 2.18, 14.52], [-5.38, 0.53, 14.52], [-5.38, 4.37, 16.07], [-5.38, 2.72, 16.07], [-6.72, 2.18, 16.85], [-6.72, 0.53, 16.85], [-6.72, 0.01, 18.41], [-6.72, 2.72, 18.41], [-8.06, 2.17, 19.14], [0.0, 0.54, 19.17], [-5.38, 0.01, 20.82], [-5.38, 2.72, 20.77], [-6.72, 2.06, 21.32], [-6.72, 0.56, 21.46], [-5.8, 0.7, 34.28], [-4.41, 2.89, 32.67], [-6.97, 2.89, 30.11], [-5.59, 0.71, 28.49], [-0.05, 0.71, 25.98], [-6.77, 2.89, 24.35], [-1.77, 2.89, 34.28], [-0.37, 0.71, 32.67], [-2.94, 0.71, 30.11], [-1.55, 2.89, 28.49], [-4.12, 2.88, 26.0], [-2.71, 0.7, 24.39]], "largest_force_eV_per_A": 0.066}, "notes_on_the_results": {"warnings": ["Bi has few states at its Fermi level, which its faces, strain or doping can therefore move, and it's calculated without spin–orbit coupling."]}, "run_times": ["structure search with the learned potential PET-MAD and D3 (96 atoms): 182 s on 16 vCPUs (AMD EPYC).", "r²SCAN+rVV10 potentials and edges of a bulk crystal in our DFT code (4 atoms): 3 s on 16 vCPUs (AMD EPYC).", "HSE06 band edges of a bulk crystal in our DFT code (4 atoms): 4 s on 16 vCPUs (AMD EPYC).", "r²SCAN+rVV10 relaxation of a slab in our DFT code, 3 runs (12 to 96 atoms): 29 to 190 s each on 16 vCPUs (Intel Xeon).", "r²SCAN+rVV10 single point of a slab in our DFT code, 3 runs (12 to 96 atoms): 38 to 288 s each on 16 vCPUs (Intel Xeon)."]}